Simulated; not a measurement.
{"series": "Selective deposition: each precursor on a layer of MeSH [methanethiol] on bare Ru(0001)", "what_changes": "the precursor", "about": "These values are gathered from the members' own records, and the series may have further members that aren't given here. A pair of members is compared in the methods that have both. The methods disagree on it if two put it in opposite orders, each by more than any stated margin, and it's otherwise too close to tell if one is within that margin. Signs are counted likewise. A percentage is null where the mean size is within the margin. Agreement between methods doesn't show that they're right.", "quantities": [{"quantity": "the whole precursor's adsorption energy on the full layer, in eV", "methods_and_checks": ["Plane-wave PAW DFT on slabs in the DFT code. Learned potentials proposed the structures, r²SCAN+rVV10 converged them, and any other method is a single point on those. Energies have no zero-point terms. Each member has the fastest of its searched reactions, by transition-state theory at 250 °C and 10 Pa, so the sort can change along the series. A product can fall back until its by-product leaves, or until a further step uses it up, which is assumed to take a second. An H atom that splits off an arriving molecule on a metal is assumed not to return. The layer is one packing in a small periodic cell, on an ideal slab, and a missing molecule repeats in every cell. A real layer has a range of gaps, and boundaries and dirt, and can spread aside to make room. A co-reactant can also change it, as by hydrolysing a silane's remaining ligands. So these numbers don't say whether a real film grows. No barrier in a layer has been checked against a measurement. Forty cases on layers were searched again, from another seed and with twice the effort. In r²SCAN+rVV10, 76 bound states moved by 0.06 eV on average (5% of the binding), and three were lower by 0.2 to 0.9 eV. 126 reactions' tops moved by 0.15 eV (13% of their mean distance from the gas's level): 12 were lower by 0.2 to 1.3 eV, and 14 higher by 0.2 to 1.0. So the fastest rate at 250 °C moved over a hundredfold on 17 of 75 faces. Both searches share their potentials and their rules for sites, and can miss the same path. These are calculated steps on ideal slabs, and no forecast of whether or where a film grows, even where the methods agree. A rule that we built on such steps called 22 of 50 published cases of selective deposition rightly (44%), where always saying “no selectivity” gets 25."], "members": [{"member": "Hf(NMe₂)₄ [tetrakis(dimethylamido)hafnium]", "r²SCAN+rVV10": -0.73, "rev-vdW-DF2": -0.58, "optB88-vdW": -0.86}, {"member": "HfCl₄ [hafnium tetrachloride]", "r²SCAN+rVV10": -1.24, "rev-vdW-DF2": -0.75, "optB88-vdW": -0.88}, {"member": "HfCp(NMe₂)₃ [(cyclopentadienyl)tris(dimethylamido)hafnium]", "r²SCAN+rVV10": -0.7, "rev-vdW-DF2": -0.55, "optB88-vdW": -0.83}, {"member": "Ru(tmm)(CO)₃ [tricarbonyl(trimethylenemethane)ruthenium]", "r²SCAN+rVV10": -0.56, "rev-vdW-DF2": -0.29, "optB88-vdW": -0.4}, {"member": "RuO₄ [ruthenium tetroxide]", "note": "It's held by a transfer of charge, with no bond, and so this depends on its coverage.", "r²SCAN+rVV10": -1.7, "rev-vdW-DF2": -1.27, "optB88-vdW": -1.32}]}, {"quantity": "the energy of the fastest reaction's top on the full layer, from the reactants, in eV", "methods_and_checks": ["Plane-wave PAW DFT on slabs in the DFT code. Learned potentials proposed the structures, r²SCAN+rVV10 converged them, and any other method is a single point on those. Energies have no zero-point terms. Each member has the fastest of its searched reactions, by transition-state theory at 250 °C and 10 Pa, so the sort can change along the series. A product can fall back until its by-product leaves, or until a further step uses it up, which is assumed to take a second. An H atom that splits off an arriving molecule on a metal is assumed not to return. The layer is one packing in a small periodic cell, on an ideal slab, and a missing molecule repeats in every cell. A real layer has a range of gaps, and boundaries and dirt, and can spread aside to make room. A co-reactant can also change it, as by hydrolysing a silane's remaining ligands. So these numbers don't say whether a real film grows. No barrier in a layer has been checked against a measurement. Forty cases on layers were searched again, from another seed and with twice the effort. In r²SCAN+rVV10, 76 bound states moved by 0.06 eV on average (5% of the binding), and three were lower by 0.2 to 0.9 eV. 126 reactions' tops moved by 0.15 eV (13% of their mean distance from the gas's level): 12 were lower by 0.2 to 1.3 eV, and 14 higher by 0.2 to 1.0. So the fastest rate at 250 °C moved over a hundredfold on 17 of 75 faces. Both searches share their potentials and their rules for sites, and can miss the same path. These are calculated steps on ideal slabs, and no forecast of whether or where a film grows, even where the methods agree. A rule that we built on such steps called 22 of 50 published cases of selective deposition rightly (44%), where always saying “no selectivity” gets 25."], "members": [{"member": "Hf(NMe₂)₄ [tetrakis(dimethylamido)hafnium]", "note": "Hf(NMe₂)₄ → C₈H₂₃HfN₄* + H*, by C–H scission.", "r²SCAN+rVV10": 0.96, "rev-vdW-DF2": 1.51, "optB88-vdW": 1.26}, {"member": "HfCl₄ [hafnium tetrachloride]", "note": "[CH₃S]* + HfCl₄ → Cl* + [CH₃S]HfCl₃, where the inhibitor's group is in square brackets. Its top is a constrained structure, and no saddle.", "r²SCAN+rVV10": -0.6, "rev-vdW-DF2": -0.14, "optB88-vdW": -0.25}, {"member": "HfCp(NMe₂)₃ [(cyclopentadienyl)tris(dimethylamido)hafnium]", "note": "HfCp(NMe₂)₃ → C₁₁H₂₂HfN₃* + H*, by C–H scission. Its product has a HfC₁₁H₂₂N₃ with no bond to the face or the layer. Whether that would stay wasn't calculated. Somewhere on its path inhibitors have moved across the face, with no barrier calculated for that.", "r²SCAN+rVV10": 1.01, "rev-vdW-DF2": 1.34, "optB88-vdW": 1.17}, {"member": "Ru(tmm)(CO)₃ [tricarbonyl(trimethylenemethane)ruthenium]", "note": "[CH₃S]* + Ru(tmm)(CO)₃ → [CH₃S]Ru(tmm)(CO)₂* + CO, where the inhibitor's group is in square brackets.", "r²SCAN+rVV10": 1.4, "rev-vdW-DF2": 1.72, "optB88-vdW": 1.46}, {"member": "RuO₄ [ruthenium tetroxide]", "note": "RuO₄ → RuO₃* + O*, where the product has changes beyond this equation (1 more O parted from the Ru). Somewhere on its path inhibitors have moved across the face, with no barrier calculated for that. Somewhere on its path other bonds changed too, or an inhibitor was pushed up.", "r²SCAN+rVV10": -3.09, "rev-vdW-DF2": -2.16, "optB88-vdW": -2.11}]}, {"quantity": "the whole precursor's adsorption energy on the layer with one molecule missing, in eV", "methods_and_checks": ["Plane-wave PAW DFT on slabs in the DFT code. Learned potentials proposed the structures, r²SCAN+rVV10 converged them, and any other method is a single point on those. Energies have no zero-point terms. Each member has the fastest of its searched reactions, by transition-state theory at 250 °C and 10 Pa, so the sort can change along the series. A product can fall back until its by-product leaves, or until a further step uses it up, which is assumed to take a second. An H atom that splits off an arriving molecule on a metal is assumed not to return. The layer is one packing in a small periodic cell, on an ideal slab, and a missing molecule repeats in every cell. A real layer has a range of gaps, and boundaries and dirt, and can spread aside to make room. A co-reactant can also change it, as by hydrolysing a silane's remaining ligands. So these numbers don't say whether a real film grows. No barrier in a layer has been checked against a measurement. Forty cases on layers were searched again, from another seed and with twice the effort. In r²SCAN+rVV10, 76 bound states moved by 0.06 eV on average (5% of the binding), and three were lower by 0.2 to 0.9 eV. 126 reactions' tops moved by 0.15 eV (13% of their mean distance from the gas's level): 12 were lower by 0.2 to 1.3 eV, and 14 higher by 0.2 to 1.0. So the fastest rate at 250 °C moved over a hundredfold on 17 of 75 faces. Both searches share their potentials and their rules for sites, and can miss the same path. These are calculated steps on ideal slabs, and no forecast of whether or where a film grows, even where the methods agree. A rule that we built on such steps called 22 of 50 published cases of selective deposition rightly (44%), where always saying “no selectivity” gets 25."], "members": [{"member": "Hf(NMe₂)₄ [tetrakis(dimethylamido)hafnium]", "r²SCAN+rVV10": -0.77, "rev-vdW-DF2": -0.26, "optB88-vdW": -0.55}, {"member": "HfCl₄ [hafnium tetrachloride]", "r²SCAN+rVV10": -1.91, "rev-vdW-DF2": -1.45, "optB88-vdW": -1.56}, {"member": "HfCp(NMe₂)₃ [(cyclopentadienyl)tris(dimethylamido)hafnium]", "r²SCAN+rVV10": -0.78, "rev-vdW-DF2": -0.6, "optB88-vdW": -0.88}, {"member": "Ru(tmm)(CO)₃ [tricarbonyl(trimethylenemethane)ruthenium]", "r²SCAN+rVV10": -0.62, "rev-vdW-DF2": -0.49, "optB88-vdW": -0.68}, {"member": "RuO₄ [ruthenium tetroxide]", "r²SCAN+rVV10": -3.51, "rev-vdW-DF2": -3.04, "optB88-vdW": -3.15}]}, {"quantity": "the energy of the fastest reaction's top on the layer with one molecule missing, from the reactants, in eV", "methods_and_checks": ["Plane-wave PAW DFT on slabs in the DFT code. Learned potentials proposed the structures, r²SCAN+rVV10 converged them, and any other method is a single point on those. Energies have no zero-point terms. Each member has the fastest of its searched reactions, by transition-state theory at 250 °C and 10 Pa, so the sort can change along the series. A product can fall back until its by-product leaves, or until a further step uses it up, which is assumed to take a second. An H atom that splits off an arriving molecule on a metal is assumed not to return. The layer is one packing in a small periodic cell, on an ideal slab, and a missing molecule repeats in every cell. A real layer has a range of gaps, and boundaries and dirt, and can spread aside to make room. A co-reactant can also change it, as by hydrolysing a silane's remaining ligands. So these numbers don't say whether a real film grows. No barrier in a layer has been checked against a measurement. Forty cases on layers were searched again, from another seed and with twice the effort. In r²SCAN+rVV10, 76 bound states moved by 0.06 eV on average (5% of the binding), and three were lower by 0.2 to 0.9 eV. 126 reactions' tops moved by 0.15 eV (13% of their mean distance from the gas's level): 12 were lower by 0.2 to 1.3 eV, and 14 higher by 0.2 to 1.0. So the fastest rate at 250 °C moved over a hundredfold on 17 of 75 faces. Both searches share their potentials and their rules for sites, and can miss the same path. These are calculated steps on ideal slabs, and no forecast of whether or where a film grows, even where the methods agree. A rule that we built on such steps called 22 of 50 published cases of selective deposition rightly (44%), where always saying “no selectivity” gets 25."], "members": [{"member": "Hf(NMe₂)₄ [tetrakis(dimethylamido)hafnium]", "note": "Hf(NMe₂)₄ → C₈H₂₃HfN₄* + H*, by C–H scission. Somewhere on its path inhibitors have moved across the face, with no barrier calculated for that.", "r²SCAN+rVV10": 0.09, "rev-vdW-DF2": 0.31, "optB88-vdW": 0.1}, {"member": "HfCl₄ [hafnium tetrachloride]", "note": "HfCl₄ → HfCl₃* + Cl*. Somewhere on its path inhibitors have moved across the face, with no barrier calculated for that.", "r²SCAN+rVV10": -1.62, "rev-vdW-DF2": -1.22, "optB88-vdW": -1.22}, {"member": "HfCp(NMe₂)₃ [(cyclopentadienyl)tris(dimethylamido)hafnium]", "note": "HfCp(NMe₂)₃ → C₁₁H₂₂HfN₃* + H*, by C–H scission. Somewhere on its path inhibitors have moved across the face, with no barrier calculated for that.", "r²SCAN+rVV10": -0.01, "rev-vdW-DF2": 0.22, "optB88-vdW": -0.02}, {"member": "Ru(tmm)(CO)₃ [tricarbonyl(trimethylenemethane)ruthenium]", "note": "Ru(tmm)(CO)₃ → C₇H₅O₃Ru* + H*, by C–H scission, where the product has changes beyond this equation (1 more C–H bond parted). Somewhere on its path inhibitors have moved across the face, with no barrier calculated for that. Somewhere on its path other bonds changed too, or an inhibitor was pushed up.", "r²SCAN+rVV10": 0.11, "rev-vdW-DF2": 0.38, "optB88-vdW": 0.41}, {"member": "RuO₄ [ruthenium tetroxide]", "note": "RuO₄ → RuO₃* + O*. Its top is a constrained structure, and no saddle. Somewhere on its path inhibitors have moved across the face, with no barrier calculated for that.", "r²SCAN+rVV10": -3.83, "rev-vdW-DF2": -3.22, "optB88-vdW": -3.26}]}]}